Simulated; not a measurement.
{"formula": "NaOsF8", "space_group": "P4/nmm", "property": "effective masses", "method": {"name": "r²SCAN without spin–orbit coupling or phonons, as the bare bands' conductivity masses, averaged over each edge's carriers at 300 K", "program": "The DFT code and BoltzTraP2 26.3.1"}, "notes": ["A carrier's mass is the harmonic mean over directions.", "The distance to the next band is the least at one k-point, among the states within 0.1 eV of the edge.", "Spin–orbit coupling on its heavy atoms can change the masses markedly.", "The moments are held in their order, which a real crystal may have lost at 300 K. Another order, even of nearly the same energy, can halve or double a heavy mass.", "Values are capped at 50 mₑ. A heavier mass is only rough, and the interpolation's noise can make it far too light.", "The remaining notes are on the crystal's structure and ground state.", "The magnetic orders were compared without spin–orbit coupling, which is strong on Os, and can change which is lowest.", "r²SCAN can choose the wrong magnetic order, or give one to a crystal that really has none."], "caution": "Some of these results are doubtful; see the notes after them.", "values": {"electron_mass_mₑ": "over 50", "electron_masses_by_direction_mₑ": {"in the ab plane": "over 50", "along c": "over 50"}, "electron_density_of_states_mass_mₑ": 19, "effective_density_of_conduction_states_at_300_K_per_cm3": 2.1e+21, "distance_to_the_next_conduction_band_of_its_spin_eV": 0.0, "hole_mass_mₑ": 30, "hole_masses_by_direction_mₑ": {"in the ab plane": 47, "along c": 17}, "hole_density_of_states_mass_mₑ": 23, "effective_density_of_valence_states_at_300_K_per_cm3": 2.7e+21, "distance_to_the_next_valence_band_of_its_spin_eV": 0.0}, "structure": {"origin_choice": 2, "cell": {"a": 7.114, "c": 4.799}, "sites": [["Na", "2a", 0.75, 0.25, 0], ["Os", "2c", 0.25, 0.25, 0.3994], ["F", "8i", 0.25, 0.0231, 0.6057], ["F", "8j", 0.0911, 0.0911, 0.1828]], "relaxed_in": "r²SCAN", "starting_structure": "a guess, made by putting other elements into another crystal's structure, and relaxing or resizing it with learned potentials"}, "ground_state": {"method": "r²SCAN", "program": "dft", "energy_above_hull_meV_per_atom": 0, "magnetic_order": "antiferromagnetic"}, "notes_on_the_results": {"notes": ["Electrons: 60 mₑ in the ab plane and 2300 along c, with a harmonic mean of 89. Their density-of-states mass, with all bands and valleys, is 19.4 mₑ. At the edge's own wavevector, the next band of its spin lies 0.05 eV higher. Among the states within 0.1 eV of the edge, that vertical distance falls to zero.", "The gap of these bands, 1.35 eV, is well under HSE06's, 2.82, so their edges may be other states than the real ones, or have other shapes.", "The magnetic cell is twice as large as the crystal's primitive cell. That folds the bands, so the next band can be the same one, brought from another wavevector.", "The remaining notes are on the crystal's structure and ground state.", "Without a U, the gap in r²SCAN of a compound with moments on an open d shell can be several times too narrow."], "on_the_method": {"known_error": "We have no test on magnets or on bands as narrow as its electrons' and holes', whose masses depend strongly on the functional, and whose real carriers often hop as small polarons."}}, "run_times": {"this_property": ["r²SCAN single point with band energies, 7 runs (40 atoms, 100 k-points, spin-polarised): from 29 s (bands at 1 k-point) to 3.1 min (bands at 160 k-points) on 16 vCPUs (Intel Xeon), summing to 12 min.", "BoltzTraP2, band interpolation and Boltzmann transport (40 atoms, 8 bands, 60 irreducible k-points): 3 s on 4 vCPUs (AMD EPYC).", "Together these used 3.2 vCPU-hours."]}}